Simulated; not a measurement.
{"formula": "Ga2Al2Sb2O9", "space_group": "Pbam", "property": "lattice thermal conductivity", "of": {"temperature_K": 300}, "method": {"name": "the phonons' Boltzmann equation with three-phonon, four-phonon and isotope scattering, and wave-like tunnelling between branches, on forces from r²SCAN", "program": "The DFT code, and phono3py 4.13, with our own scripts for the force constants, the four-phonon rates and the isotopes' scattering", "known_error": "In our test of r²SCAN near 300 K on 44 crystals that are bonded in three dimensions, it lay typically 13% above single crystals' measured values and 50% above polycrystals', and one in ten was off by a factor of 2. Our first tests had four-phonon rates from the quartic constants alone. With this record's method, on r²SCAN's or r²SCAN+rVV10's forces from the DFT code, 68 crystals' conductivities near 300 K lay a median of 12% above their measured values, and missed them by a factor of 1.3 on average. Most of those have no molecular ion."}, "notes": ["The crystal is taken as perfectly ordered, and any mixing of its elements on one kind of site, as in a solid solution, would usually lower the conductivity, and greatly if their masses differ widely.", "The conductivity is a mean over directions, for the perfect lattice as it is at 0 K, whether or not that survives to this temperature.", "The force constants were fitted to the forces in 48 randomly displaced supercells, with Born charges found by perturbation theory with r²SCAN.", "The strongest bonds set the cubic forces' share, which says little of a loosely held atom.", "The carriers' medians are weighted by the heat that each mode carries, and that of the free path needn't be the product of the other two. These medians follow whichever modes still carry the heat, so more scattering can raise them.", "Branches are counted from the lowest at each wavevector.", "The phonons' mesh has 175 wavevectors, and a listed mode's share of the heat is that of all its equivalent wavevectors together. The modes nearest Γ also stand for the longer waves that the mesh misses, so their shares, and those of the lowest frequencies, depend on the mesh. The four-phonon rates are sampled at random, so the lifetime and share of a mode that is scattered mostly that way can be far off.", "Tunnelling between branches is in the conductivity, and is left out of the shares of the heat and of the medians.", "An element's sites are numbered in the order in which the structure lists them.", "Wavevectors q are in the reciprocal axes of the conventional cell.", "The values leave out spin–orbit coupling.", "The remaining notes are on the crystal's structure and ground state.", "The gap in r²SCAN is typically 20 to 30% too narrow, by our tests."], "caution": "Some of these results are doubtful; see the notes after them.", "values": {"conductivity_W_per_m_K": null, "conductivity_by_axis_W_per_m_K": null, "isotopically_pure_conductivity_W_per_m_K": null, "conductivity_in_100_nm_grains_W_per_m_K": 3.2, "frequency_below_which_heat_is_carried_in_100_nm_grains_cm-1": {"50%": 98, "90%": 427}, "percent_of_heat_by_the_lowest_three_branches_in_100_nm_grains": 45, "lattice_thermal_diffusivity_mm2_per_s": null, "isochoric_heat_capacity_MJ_per_m3_K": 2.48, "heat_carriers": null, "frequency_below_which_heat_is_carried_cm-1": {"50%": 53, "90%": 369}, "percent_of_heat_by_frequency_cm-1": {"0 to 50": 48, "50 to 100": 20, "100 to 150": 5, "150 to 200": 4, "200 to 250": 3, "250 to 300": 4, "300 to 350": 2, "350 to 400": 5, "400 to 450": 3, "450 to 500": 2, "over 500": 4}, "percent_of_heat_by_branch": {"1": 32, "2": 25, "3": 8, "4": 1, "5": 1, "6": 2, "7 to 90": 32}, "modes_that_carry_the_most_heat": [{"branch": 2, "at": "q = (0, 0, 1/7)", "equivalent_wavevectors": 2, "frequency_cm-1": 32, "speed_km_per_s": 3.8, "lifetime_ps": 92, "percent_of_heat": 7.1}, {"branch": 1, "at": "q = (0, 1/5, 0)", "equivalent_wavevectors": 2, "frequency_cm-1": 33, "speed_km_per_s": 3.8, "lifetime_ps": 83, "percent_of_heat": 6.4}, {"branch": 1, "at": "q = (0, 0, 1/7)", "equivalent_wavevectors": 2, "frequency_cm-1": 28, "speed_km_per_s": 3.3, "lifetime_ps": 90, "percent_of_heat": 5.3}, {"branch": 1, "at": "q = (1/5, 1/5, 0)", "equivalent_wavevectors": 4, "frequency_cm-1": 34, "speed_km_per_s": 2.7, "lifetime_ps": 53, "percent_of_heat": 3.7}, {"branch": 1, "at": "q = (1/5, 1/5, 1/7)", "equivalent_wavevectors": 8, "frequency_cm-1": 45, "speed_km_per_s": 3.0, "lifetime_ps": 24, "percent_of_heat": 3.6}, {"branch": 1, "at": "q = (1/5, 0, 0)", "equivalent_wavevectors": 2, "frequency_cm-1": 28, "speed_km_per_s": 3.2, "lifetime_ps": 65, "percent_of_heat": 3.6}, {"branch": 2, "at": "q = (1/5, 0, 0)", "equivalent_wavevectors": 2, "frequency_cm-1": 34, "speed_km_per_s": 3.9, "lifetime_ps": 34, "percent_of_heat": 2.9}, {"branch": 2, "at": "q = (0, 1/5, 0)", "equivalent_wavevectors": 2, "frequency_cm-1": 34, "speed_km_per_s": 3.9, "lifetime_ps": 27, "percent_of_heat": 2.2}], "heat_capacity_weighted_anharmonic_linewidth_percent_of_frequency": 2.2, "cubic_forces_at_classical_thermal_displacements_percent_of_harmonic": 14, "four_phonon_percent_of_heat_carrying_phonons_scattering": null, "tunnelling_percent_of_conductivity": null}, "structure": {"cell": {"a": 7.917, "b": 8.019, "c": 5.738}, "sites": [["Ga", "4g", 0.155, 0.3372, 0], ["Al", "4e", 0, 0, 0.2419], ["Sb", "4h", 0.1801, 0.6673, 0.5], ["O", "2c", 0, 0.5, 0], ["O", "4g", 0.1234, 0.904, 0], ["O", "4h", 0.1365, 0.919, 0.5], ["O", "8i", 0.1399, 0.1956, 0.2581]], "relaxed_in": "r²SCAN", "starting_structure": "a guess, made by putting other elements into another crystal's structure, and relaxing or resizing it with learned potentials"}, "ground_state": {"method": "r²SCAN", "program": "dft", "energy_above_hull_meV_per_atom": 0, "magnetic_order": "none"}, "notes_on_the_results": {"notes": ["The isotopes' scattering is by Tamura's formula, with each atom's density of modes from our own sum over 11,111 wavevectors, in place of phono3py's widths.", "The four-phonon rates are our own sum of the golden rule. Beside the quartic constants, their amplitude has the cubic ones in second order, which cancel much of the quartic term where stiff bonds swing.", "Resonances, which the three-phonon rates already count, are subtracted from the four-phonon ones, and a rate that then falls below zero is set to zero.", "The values by direction aren't settled, since the mesh of phonons is too coarse for them.", "The bulk crystal's mean conductivity isn't settled, since in the relaxation-time approximation it changes by 19% between a coarser mesh of phonons and this one. That goes for the figures that rest on it too, and the value in grains and the shares of the heat are only rough.", "The conductivity would be 35% higher without four-phonon scattering, and unchanged in the relaxation-time approximation.", "Our own correction for the longest sound waves, which phono3py's mesh samples poorly, gives 18% of the conductivity.", "The grains' walls are taken to scatter every phonon. The conductivity in grains includes 0.44 W/(m K) of tunnelling, which was calculated again with the walls' scattering added to the modes' widths.", "Tunnelling isn't calculated again for the mean values without four-phonon scattering and with one isotope of each element, but is held at 0.44 W/(m K).", "By the fitted force constants, the lowest optical mode at Γ is 81 cm⁻¹, moving the atoms mostly along c, with 54% of its kinetic energy on O (48% on O1), 31% on Sb and 14% on Ga; and the lowest mode of the waves that double the cell, at q = (1/2, 0, 0), is 62 cm⁻¹, moving the atoms mostly along c, with 45% of its kinetic energy on Sb, 29% on O (15% on O1) and 21% on Ga. A mode can be low because its atoms are heavy, so these shares needn't show which atom is held most loosely.", "A separate calculation of its harmonic spectrum, by frozen waves, found no imaginary mode at its own wavevectors."]}, "run_times": {"this_property": ["Drawing of randomly displaced supercells: 2 s on 4 vCPUs (AMD EPYC).", "r²SCAN single point, 52 runs: from 10 s (90 atoms, 4 k-points) to 55 s (150 atoms, 2×2×2 k-mesh) on 16 vCPUs (AMD EPYC), summing to 17 min.", "r²SCAN DFPT permittivity and Born charges with their ground state (30 atoms, 24 k-points, further k-points of its own for the field's response): 19 s on 16 vCPUs (AMD EPYC).", "phono3py and our own script, phonon Boltzmann transport with three-phonon scattering and randomly sampled four-phonon processes, after a fit of force constants to given forces (30 atoms, 175 three-phonon q-points): 10 min on 16 vCPUs (AMD EPYC).", "Together these used 7.4 vCPU-hours."]}}